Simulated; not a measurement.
{"title": "Diffusion of Cr through IrO₂, as an interstitial", "series": ["Cr in conducting borides, oxides and phosphides, between the sites", "Guests in IrO₂, between the sites"], "method": "Plane-wave PAW DFT in our DFT code, in a neutral periodic cell of the ideal crystal, of fixed size, at 0 K, with no zero-point energy or spin–orbit coupling. The learned potential PET-MAD-S 1.6 proposed starting structures, and gives none of the values. r²SCAN relaxed them with quicker settings: a 2×2×2 k-mesh, a smearing of 0.2 eV, coarser grids, larger cores for a host's late metals, and plane waves that fade out around 390 eV. r²SCAN's energies are single points at those structures, on a 5×5×5 mesh (interpolated from a coarser one) with that cutoff at 570 eV and a search for lower electronic and magnetic states, and are extrapolated from a smearing of 0.1 eV to none. PBEsol, RPBE and optB86b-vdW gave single points on the coarse mesh, with spin only where r²SCAN has moments and with those structures stretched to each one's own lattice, and take r²SCAN's correction for the mesh.", "search": "The potential found 10 forms and tried 33 paths between them. r²SCAN then made 11 relaxations, screened the saddles that could matter by single points, and made 7 climbing-image elastic bands, from bent starts. No saddle's vibrations were calculated. The search lets the guest push out a host atom that stays near, but adds no other defect to the ideal crystal. This is diffusion through the perfect lattice, while in a real film grain boundaries are often much faster.", "definitions": "The migration barrier is the highest saddle of the lowest path found on which the guest can travel without end, over the defect's lowest form. The highest saddle over the guest's own element is the solution energy plus the barrier. The guest comes from body-centred cubic Cr, begun antiferromagnetic, whose atoms' moments, in μB, are 2.5 in r²SCAN, 0.0 in PBEsol, 1.4 in RPBE and 0.8 in optB86b-vdW. A relaxation volume is by how much the defect would swell the crystal at a fixed shape (which the bulk modulus also assumes), and directions are on the conventional cell's three axes.", "known_errors": "Interstitials' barriers in compounds haven't been checked against measurements. In tests, a final mesh 1.6 times as dense moved 9 barriers by 0.01 eV on average (0.4% of their size, and 0.03 eV at most), and 21 vacancies' formation energies by 0.03 eV on average (1.4% of their size, and 0.13 eV at most). Cells of twice the size moved 14 barriers by 0.09 eV on average (3.0% of their size, and 0.39 eV at most), and 12 vacancies' formation energies by 0.07 eV on average (2.3% of their size, and 0.29 eV at most). VASP in our DFT code's place moved 7 barriers by 0.01 eV on average (0.3% of their size, and 0.02 eV at most), and 4 vacancies' formation energies by 0.01 eV on average (0.3% of their size, and 0.02 eV at most). The search can miss a lower path or form. Of 53 routes that a test searched again, twice as hard and with other potentials, 4 ended with a saddle or a resting form over 0.1 eV lower, and 2 with one that much higher, by up to 23% of the barrier. ", "host": {"name": "IrO₂", "structure": "rutile", "space_group": "P4_2/mnm (136)", "r²SCAN lattice constants, Å": [4.488, 4.488, 3.161], "r²SCAN bulk modulus, GPa": 305, "supercell": "144 sites, at least 12.69 Å from their images", "formation energy, eV per atom": {"r²SCAN": -0.95, "PBEsol": -0.88, "RPBE": -0.61, "optB86b-vdW": -0.95}, "r²SCAN mean Bader charges, e": {"Ir": 1.86, "O": -0.93}, "r²SCAN chemical potentials, in eV from the pure elements'": {"Ir-rich": {"Ir": 0.0, "O": -1.43}, "O-rich": {"Ir": -2.86, "O": 0.0}}}, "values": {"migration barrier, eV": {"r²SCAN": 0.27, "PBEsol": 0.45, "RPBE": 0.39, "optB86b-vdW": 0.4}, "solution energy, eV": {"r²SCAN": 0.51, "PBEsol": 1.28, "RPBE": 1.02, "optB86b-vdW": 1.06}, "highest saddle over the guest's own element, eV": {"r²SCAN": 0.79, "PBEsol": 1.73, "RPBE": 1.41, "optB86b-vdW": 1.46}, "directions": "That barrier is for travel along [0 0 1] or any equivalent.", "migration barrier in all three dimensions, eV": {"r²SCAN": 2.04, "PBEsol": 1.99, "RPBE": 1.76, "optB86b-vdW": 1.92}, "agreement": "r²SCAN, PBEsol, RPBE and optB86b-vdW put the migration barrier from 0.27 to 0.45 eV, a spread of 67% of r²SCAN's value."}, "rates": {"about": "Each is log₁₀ of a rate in s⁻¹, as ν exp(−E/kT) with that functional's energy. ν is 6.3 THz, the frequency in a sine-shaped well of the limiting hop's r²SCAN height, length and mass. That leaves out the entropy and the number of equivalent hops, which can add two or more decades, and an error of 0.1 eV is 0.75 decades at 400 °C. Where the barrier is under a few kT, this law doesn't hold.", "one interstitial's passages over the highest saddle": {"100 °C": {"r²SCAN": 9.1, "PBEsol": 6.7, "RPBE": 7.5, "optB86b-vdW": 7.4}, "400 °C": {"r²SCAN": 10.8, "PBEsol": 9.4, "RPBE": 9.9, "optB86b-vdW": 9.8}, "800 °C": {"r²SCAN": 11.5, "PBEsol": 10.7, "RPBE": 11.0, "optB86b-vdW": 10.9}}}, "the lowest form, in r²SCAN": {"form": "The guest lies off the sites, 1.81 Å from the nearest.", "guest's nearest atoms' distances, Å": {"O": [1.88, 1.88, 1.88, 1.89]}, "guest's Bader charge, e": 1.61, "guest's Bader volume, Å³": 7.6, "guest's moment, μB": 2.09, "relaxation volume, Å³": 12.4, "atoms around the guest (x y z from it, Å)": "O 0.90 1.43 -0.83; O -1.43 0.90 0.83; O 1.43 -0.90 0.84; O -0.90 -1.43 -0.83; Ir 2.35 -0.03 -0.82; Ir -2.35 0.03 -0.82; Ir 0.03 2.35 0.82; Ir -0.03 -2.35 0.82; O 1.41 -0.89 -2.40; O -1.41 0.89 -2.40; O -0.89 -1.41 2.40; O 0.89 1.41 2.40; Ir -0.01 2.29 -2.41; Ir 2.29 0.01 2.41; Ir 0.01 -2.29 -2.41; Ir -2.29 -0.01 2.41; O 3.14 0.85 0.80; O -3.14 -0.85 0.79; O -0.85 3.14 -0.79; O 0.85 -3.14 -0.79"}, "the highest saddle, in r²SCAN": {"on a hop in which": "the guest moves 0.79 Å", "guest's nearest atoms' distances, Å": {"O": [1.9, 1.9, 1.99, 1.99, 2.3, 2.3], "Ir": [2.42, 2.42]}, "guest's Bader charge, e": 1.67, "guest's Bader volume, Å³": 7.3, "guest's moment, μB": 2.27, "relaxation volume, Å³": 11.4, "atoms around the guest (x y z from it, Å)": "O 1.05 -1.57 0.19; O -1.05 1.57 0.19; O 1.26 0.76 -1.33; O -1.26 -0.77 -1.33; O 1.30 0.78 1.73; O -1.30 -0.78 1.73; Ir -2.41 0.01 0.20; Ir 2.41 -0.01 0.20; Ir -0.04 2.35 -1.41; Ir 0.04 -2.35 -1.41; Ir -0.03 2.32 1.79; Ir 0.03 -2.32 1.79; O 0.84 3.15 0.19; O -0.84 -3.15 0.20; O -0.89 1.44 -2.98; O 0.89 -1.45 -2.98"}, "path": {"about": "Energies here are r²SCAN's with the quicker settings, over form A, which is the lowest with the final ones. These hops can be repeated without end, and each round advances the guest by 1.58 Å along [0 0 1] on average.", "forms": {"A": {"energy, eV": 0.0, "form": "The guest lies off the sites, 1.81 Å from the nearest."}, "B": {"energy, eV": 0.26, "form": "The guest lies off the sites, 1.63 Å from the nearest."}}, "hops": [{"from": "A", "to": "B", "in which": "the guest moves 0.79 Å", "top, eV": 0.27}, {"from": "B", "to": "A", "in which": "the guest moves 0.79 Å", "top, eV": 0.27}]}, "run_times": ["r²SCAN relaxation of the perfect supercell, in our DFT code (144 atoms): 59 s on 16 vCPUs (AMD EPYC).", "r²SCAN single points at the full cutoff, on the fine mesh with a search for lower electronic states, and on the coarse mesh, in our DFT code (144 atoms): 539 s on 32 vCPUs (AMD EPYC).", "single points in PBEsol, RPBE, optB86b-vdW, in our DFT code (144 atoms): 159 s on 8 vCPUs (AMD EPYC).", "relaxations of a reference crystal or molecule in each functional, in our DFT code, 8 runs (1 to 6 atoms): 8 to 46 s each on 8 vCPUs (AMD EPYC, AMD EPYC 9755).", "a search for forms and paths with the learned potential PET-MAD-S 1.6, which only proposes structures (145 atoms): 783 s on 8 vCPUs (Intel Xeon).", "a stretch of the search for the lowest path, which is many r²SCAN relaxations and elastic bands, in our DFT code (145 atoms): 425 s on one H100.", "r²SCAN single points at the full cutoff, on the fine mesh with a search for lower electronic states, and on the coarse mesh, in our DFT code, 3 runs (145 atoms): 44 to 71 s each on one H100.", "single points in PBEsol, RPBE, optB86b-vdW, in our DFT code (145 atoms): 99 s on one H100."]}